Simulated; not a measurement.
{"reaction": "Si(CH3)4 + Cl → Si(CH2)(CH3)3 + HCl", "what": "Abstraction in the gas: Cl takes H from C.", "about": "One reaction of two uncharged molecules in the gas. The first is a precursor for atomic layer or chemical vapour deposition, a fragment of one or the product of its earlier exchanges, and the other a co-reactant, etchant, by-product or radical that it may meet. Such reactions run where doses overlap, and are only analogues of those on a surface. The reaction was listed by rule, so the same pair may react faster in another way, and its molecules may never have been made. Each is taken as a monomer, though some, such as BH3 and many of Al's, dimerise. Formulas show which atoms are joined, and no multiple bonds.", "method": {"program": "PySCF 2.15.1, in Gaussian basis sets with density fitting. Elements beyond Kr have scalar-relativistic core potentials, and lighter ones no relativity.", "search": "The learned potential OrbMol-v2 searched each molecule's shapes, conformers and spins. It sought the path from random guesses with the bonds half made, and by drawing the free molecules together, and followed each saddle down on both sides. Isomers of one complex are taken to interconvert freely.", "structures": "The lowest few forms of each molecule and the lowest path's saddles were relaxed in ωB97X-D3(BJ), in def2-TZVP with def2-SVP on C and H. So were that path's intermediates, and the reactants' complex and the deepest one where the potential binds them by over 34 kJ/mol, in one whole spin. That functional also gave the harmonic vibrations (by finite differences), the dipoles, the Mayer bond orders and the Hirshfeld charges, whose free atoms are spherical, spin-restricted Hartree–Fock ones.", "energies": "Single points on those structures in def2-TZVPD, with no counterpoise correction. ωB97M-V is the main method, and each molecule has the spin that is lowest in it. Open shells are unrestricted, and so is a singlet saddle, pair's complex or molecule with a partly filled d shell, where ωB97X-D3(BJ) finds that lower. Those states were tested for stability only in that functional, from which the others start. The d⁰ molecules of Cr, Ru and Os were tested too, unless a doubt says otherwise, but are taken as open shells only where all four functionals prefer that by 8 kJ/mol or more, since exact exchange favours it. Other singlet molecules are restricted and untested. r²SCAN has no exact exchange, and usually puts barriers too low. Spin–orbit coupling is left out, but for the levels of free O, OH and halogen atoms, which are from separate first-order PBE0 runs in our DFT code.", "CCSD(T)": "On restricted Hartree–Fock orbitals with a frozen core, in def2-TZVPP, plus MP2's change on going to def2-QZVPP. It isn't extrapolated to a complete basis. Transition metals' outer s and p shells, and the d shells of Ga to Br and In to I, are correlated in these valence bases with no counterpoise correction, which overbinds their saddles and complexes (by up to 26 kJ/mol, or 39%, in a few tests in MP2).", "thermal_terms": "Ideal gases at 1 bar, of rigid rotors with unscaled harmonic vibrations, each in one conformer. The entropy of modes under about 100 cm⁻¹ is damped by Grimme's formula. All the methods share these terms.", "rates": "Transition-state theory from the free reactants over each saddle, with Eckart's tunnelling. That is in series with their meeting, as hard spheres 5 Å across, and with the products' parting, by detailed balance with such a meeting (or for a single product, with its falling apart at kT/h). They're forward rates, in the limit of high pressure, with any complex in a steady state. An error of 10 kJ/mol changes one eightfold at 300 °C. The shared entropies' error can be tenfold too, and isn't in the spread."}, "known_errors": ["Against measurements on small molecules, ωB97M-V missed three of our five marks. Its reaction enthalpies are off by 7 kJ/mol on average (8%) in 27 cases with no transition metal, which passed, and by 20 (24%) in 14 with one, which missed. Its 16 rates of abstraction are off threefold on average, which passed. Its 12 other rates are off twentyfold, and their changes between like cases by 106%, which missed. The worst are its only two of transition metals: Ti(NMe2)4 with NH3 is ten million times too slow, for no known reason, and Fe(CO)4 with H2, which changes spin, 20,000 times too fast. Its 20 activation energies are off by 7 kJ/mol (42%), which missed. In that order CCSD(T), which lacks that Ti case, is off by 6%, 16%, elevenfold, eightfold and 21%. Four more cases have no calculated rate. Nearly all the rates are of silanes and germanes, and none is of Mo, W, Ru, Rh or Ir, nor of an exchange between centres, a silylation, an addition to an oxo or a transfer of O.", "In 47 random cases with a rate, most of them small, a separate search from other random starts gave one over ten times higher in 1 (2%), by 300,000 times, and over ten times lower in 2.", "DFT refines only the potential's lowest saddle for a stage, unless that fails. "], "molecules": {"Si(CH3)4": {"spin": "singlet", "reacting_bonds": ["C–H 1.10 Å, order 0.93"], "charges_e": ["C -0.24"], "dipole_D": 0.0, "symmetry_number": 12}, "Cl": {"spin": "doublet", "dipole_D": 0.0, "symmetry_number": 1}, "Si(CH2)(CH3)3": {"spin": "doublet", "dipole_D": 0.05, "symmetry_number": 1}, "HCl": {"spin": "singlet", "reacting_bonds": ["Cl–H 1.28 Å, order 0.99"], "charges_e": ["Cl -0.13"], "dipole_D": 1.26, "symmetry_number": 1}}, "reaction_enthalpy_at_298_K_kJ_mol": {"ωB97M-V": -6.4, "PW6B95-D3(BJ)": -6.8, "PBE0-D3(BJ)": -11.2, "r²SCAN-D4": -22.3, "CCSD(T)": -5.0, "range": "17.3 kJ/mol, 167% of their mean size", "signs": "agree"}, "of_which_zero_point_kJ_mol": -18.4, "reaction_entropy_at_298_K_J_mol_K": 54.5, "ωB97M-V_reaction_free_energy_at_1_bar_kJ_mol": {"100 °C": -26.5, "200 °C": -31.7, "300 °C": -36.9, "400 °C": -42.0}, "paths": [{"whole_spin": "doublet", "tries": 160, "path": "The lowest found. A lower one may exist.", "stages": [{"saddle_between": "the reactants' complex and the products' complex, by descents on the potential, whose saddle is like this one", "imaginary_mode_cm-1": "1020i", "enthalpy_over_the_free_reactants_at_298_K_kJ_mol": {"ωB97M-V": -14.4, "PW6B95-D3(BJ)": -25.2, "PBE0-D3(BJ)": -35.2, "r²SCAN-D4": -47.9, "CCSD(T)": -8.7, "range": "39.2 kJ/mol, 149% of their mean size", "signs": "agree"}, "of_which_zero_point_kJ_mol": -18.1, "entropy_at_298_K_J_mol_K": -96.1, "parting": ["C–H 1.39 Å, order 0.41"], "forming": ["Cl–H 1.47 Å, order 0.60"], "charge_on_the_first_reactants_atoms_e": 0.19, "spin_on_them": 0.65, "structure_Å": "C 0.00 0.00 0.00; H -0.49 1.30 -0.05; H -0.86 -0.52 0.45; H 0.10 -0.22 -1.07; Si 1.54 0.31 1.04; C 2.64 1.51 0.12; H 2.12 2.47 -0.04; H 3.56 1.71 0.69; H 2.93 1.11 -0.86; C 2.40 -1.34 1.25; H 2.70 -1.77 0.28; H 1.76 -2.07 1.77; H 3.32 -1.21 1.86; C 1.01 0.99 2.69; H 1.89 1.18 3.33; H 0.47 1.94 2.56; H 0.35 0.29 3.22; Cl -1.05 2.65 -0.15"}]}], "rates": {"°C": [100, 200, 300, 400], "log10_rate_constant_cm3_per_molecule_and_s": {"ωB97M-V": [-9.7, -9.9, -10.0, -10.1], "PW6B95-D3(BJ)": [-9.4, -9.4, -9.4, -9.5], "PBE0-D3(BJ)": [-9.4, -9.3, -9.3, -9.3], "r²SCAN-D4": [-9.4, -9.3, -9.3, -9.2], "CCSD(T)": [-10.3, -10.4, -10.5, -10.5], "range": [0.9, 1.1, 1.2, 1.3]}, "ωB97M-V_log10_chance_per_collision": [-0.4, -0.6, -0.8, -0.9], "ωB97M-V_limited_at_300_°C_by": "a saddle", "ωB97M-V_tunnelling_factor_at_the_highest_saddle": [1.0, 1.0, 1.0, 1.0]}, "run_times": ["search over shapes, conformers and spins, with the learned potential OrbMol-v2, 3 runs (2 to 17 atoms): 10 to 30 s each on 4 vCPUs (AMD EPYC).", "ωB97X-D3(BJ) relaxations and vibrations, and single points in four functionals, in PySCF (17 atoms): 282 s on 8 vCPUs (AMD EPYC).", "ωB97X-D3(BJ) relaxations and vibrations, and single points in four functionals, in PySCF, 3 runs (1 to 16 atoms): 4 to 854 s each on 4 vCPUs (AMD EPYC).", "search for a reaction's path, with the learned potential OrbMol-v2, 2 runs (18 atoms): 416 to 434 s each on 16 vCPUs (AMD EPYC, Intel Xeon).", "ωB97X-D3(BJ) saddle search and vibrations, and single points in four functionals, in PySCF (18 atoms): 986 s on 8 vCPUs (AMD EPYC).", "CCSD(T) in a triple-zeta basis, and MP2 in that and a quadruple-zeta one, in PySCF (18 atoms): 7,054 s on 32 vCPUs (AMD EPYC).", "CCSD(T) in a triple-zeta basis, and MP2 in that and a quadruple-zeta one, in PySCF, 2 runs (16 to 17 atoms): 1,135 to 2,782 s each on 16 vCPUs (AMD EPYC).", "CCSD(T) in a triple-zeta basis, and MP2 in that and a quadruple-zeta one, in PySCF, 2 runs (1 to 2 atoms): 4 s each on 4 vCPUs (AMD EPYC)."]}